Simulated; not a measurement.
{"material": "P2₁/c Sr₂B₂O₅(001) on R-3m Sr₃V₂O₈(01-12)", "family": "junctions of semiconductors and insulators", "design": {"substrate": "Sr3V2O8", "film": "Sr2B2O5", "fit": 1}, "method": "One abrupt interface between two stoichiometric slabs in vacuum, at 0 K, with the film strained to the substrate. Indices are on the axes of each space group's standard setting. Each crystal was relaxed beforehand in r²SCAN+rVV10 in VASP. The learned potential PET-MAD ranked its faces and endings, and with D3 chose the arrangement, and but for magnetic metals and some other magnets set the film's thinning and inner displacements and each slab's far face, which DFT holds as they are. r²SCAN+rVV10 in our DFT code (PAW, 480 eV, dipole correction) relaxed up to 6 Å on each side of the interface, and the same atoms of each slab alone, for up to three pairs of endings. The values are those of the pair with the highest work of separation less the cost of its two cuts, which is the potential's less what the bare slabs gain in DFT. Band edges are those of the unstrained bulk crystals in HSE06, plus any spin–orbit shift from r²SCAN in VASP, lined up by the atoms' potentials in each slab's middle, and followed to the interface along any field there.", "check_against_measurements": {"summary": "The valence offsets were compared with published measurements on 103 pairs, whatever face was measured, and the conduction offsets on 40, many of them derived from measured gaps. They were 0.91 and 0.93 eV off (root mean square). Half of the valence offsets were within 0.38 eV, but 19 missed by over 1 eV, and the worst by 3.9 eV. Sorted afterwards, those with a face that is said to be made neutral by a partly filled plane, or with a warning of a field, did no better than predicting no change, and those with a gap of over 6 eV were about 1.2 eV off. The work and the dipole are unchecked. About a fifth of the library was added after this comparison: most of its magnets, ordered alloys and semimetals, every crystal of over 24 atoms, and those with Pr, Nd or a noble gas.", "properties": {"valence offset": {"bar": "missed, with a mean error in a change of 0.92 eV, against a bar of 0.35 and 1.76 for predicting no change", "least_change_taken_as_resolved": "0.95 eV"}, "conduction offset": {"bar": "missed, with a mean error in a change of 0.70 eV, against a bar of 0.35 and 1.42 for predicting no change", "least_change_taken_as_resolved": "0.95 eV"}}}, "known_limit": "Our DFT code often warns that a k-mesh, which is shifted off Γ, lacks the crystal's symmetry. For 107 bulk crystals with that warning, the HSE06 gaps were within 0.1 eV of VASP's. Its effect on the slabs is untested.", "warnings": ["Only those faces of Sr₂B₂O₅ that have small cells were tried, so it may have one of lower energy.", "Nothing tests how far the two crystals would react in time, or whether this interface could be grown. Other faces, endings or oxygen contents can give very different values."], "substrate": {"formula": "Sr3V2O8", "space_group": "R-3m", "lattice_lengths_A": [5.579, 5.579, 20.135], "face": "(01-12)", "cells_in_the_ending": 1, "outer_planes_before_relaxing": "SrO, O at 0.5 Å, V at 1.2 Å, SrO₂ at 1.9 Å", "on_the_relaxed_bare_face": "each element's outermost atom lies at a depth of 0.0 Å for O, 0.6 Å for Sr and 1.2 Å for V", "hse06_gap_eV": 5.23, "r2scan_rvv10_gap_without_spin_orbit_coupling_eV": 4.06, "spin_orbit_coupling_included": true, "bare_ionisation_energy_eV": 7.2, "bare_electron_affinity_eV": 1.97}, "film": {"formula": "Sr2B2O5", "space_group": "P2_1/c", "lattice_lengths_A": [7.723, 5.335, 11.824], "face": "(001)", "cells_in_the_ending": 1, "outer_planes_before_relaxing": "SrO₂, SrO at 0.4 Å, B₂O at 1.0 Å, O₂ at 2.0 Å", "on_the_relaxed_bare_face": "each element's outermost atom lies at a depth of 0.0 Å for O, 0.5 Å for Sr and 1.0 Å for B", "note": "The lattice lengths are the unstrained crystal's, and the bare levels the strained film's.", "hse06_gap_eV": 6.17, "r2scan_rvv10_gap_without_spin_orbit_coupling_eV": 4.93, "spin_orbit_coupling_included": true, "bare_ionisation_energy_eV": 6.4, "bare_electron_affinity_eV": 0.23}, "fit": "1 cell of Sr₂B₂O₅(001) on 1 of Sr₃V₂O₈(01-12), with [010] along [2-1-10], in 41.5 Å² and 137 atoms; the film is strained by +4.6% and −3.6% in the plane and +0.5% along its normal", "values": {"valence_offset_eV": -0.05, "conduction_offset_eV": 0.88, "work_of_separation_J_per_m2": 1.32, "shortest_distance_across_A": 2.37, "interface_dipole_eV": -0.85, "alignment": "between types I and II, as the two valence edges are nearly level"}, "standard_errors": {}, "definitions": {"valence_offset_eV": "The film's valence edge less the substrate's.", "conduction_offset_eV": "The film's conduction edge less the substrate's.", "work_of_separation_J_per_m2": "The energy to part the interface into two relaxed slabs, with the film still strained.", "shortest_distance_across_A": "The shortest distance between an atom of the substrate and one of the film.", "interface_dipole_eV": "How far joining raises the film's levels against the substrate's, from where a common vacuum level puts them."}, "search": ["the learned potential PET-MAD, with D3's dispersion, relaxed 32 placings, and has a work of separation of 1.36 J/m² for this one", "Sr₃V₂O₈ ends, before relaxing and in one cell of its face, in SrO, O at 0.5 Å, V at 1.2 Å, SrO₂ at 1.9 Å", "Sr₂B₂O₅ ends, before relaxing and in one cell of its face, in SrO₂, SrO at 0.4 Å, B₂O at 1.0 Å, O₂ at 2.0 Å"], "other_endings": [], "bonding": "shortest distance across 2.37 Å (Sr–O, the film's atom first); contacts within 1.17 times their covalent radii and 0.7 Å of both atoms' shortest: Sr–O 4.8 per nm² at 2.37–2.43 Å, O–Sr 7.2 per nm² at 2.63–2.87 Å, B–Sr 2.4 per nm² at 2.94 Å", "structure": {"cell_A": [[5.579, 0.0, 0.0], [0.0, 7.445, 0.0], [0.0, 0.0, 60.48]], "symbols": "O Sr O V O O Sr O O V O Sr O O Sr O V O O Sr O O V O Sr O O Sr O V O O Sr O O V O Sr O O Sr O V O O Sr O O V O Sr O O Sr O V O O Sr O O V O Sr O O Sr O O Sr B B O O O O B B Sr O O Sr O O Sr O O Sr B B O O O O B B Sr O O Sr O O Sr O O Sr B B O O O O B B Sr O O Sr O O Sr O O Sr B B O O O O B B Sr O O Sr O", "substrate_atoms": 65, "positions_from_the_learned_potential_A": [[2.36, 3.59, 7.66], [0.09, 2.87, 8.31], [2.17, 6.24, 8.43], [2.67, 4.71, 8.89], [4.3, 1.29, 9.7], [1.4, 1.45, 9.82], [0.25, 6.61, 10.01], [1.56, 4.33, 10.18], [4.35, 4.61, 9.44], [2.87, 1.16, 10.64], [2.74, 7.09, 11.41], [0.03, 2.87, 11.66], [2.99, 2.36, 11.86], [5.51, 5.38, 12.2], [2.81, 4.88, 12.44], [0.04, 0.68, 12.67], [5.58, 6.6, 13.4], [1.4, 3.37, 14.06], [4.18, 3.37, 14.06], [2.79, 1.17, 14.22], [4.18, 6.42, 14.38], [1.4, 6.42, 14.38], [5.58, 3.19, 15.04], [5.58, 1.66, 15.77], [2.79, 4.95, 15.98], [5.58, 4.41, 16.24], [2.79, 0.02, 16.55], [5.58, 6.93, 16.81], [2.79, 2.78, 17.02], [2.79, 1.25, 17.75], [4.18, 5.46, 18.41], [1.39, 5.46, 18.41], [5.58, 3.26, 18.57], [1.39, 1.07, 18.73], [4.18, 1.07, 18.73], [2.79, 5.28, 19.39], [2.79, 3.75, 20.13], [0.0, 7.04, 20.33], [2.79, 6.5, 20.59], [0.0, 2.11, 20.91], [2.79, 1.58, 21.17], [5.58, 4.87, 21.38], [5.58, 3.34, 22.11], [1.4, 0.1, 22.77], [4.18, 0.1, 22.77], [2.79, 5.35, 22.93], [4.18, 3.16, 23.09], [1.4, 3.16, 23.09], [5.58, 7.37, 23.75], [0.03, 5.86, 24.5], [2.82, 1.67, 24.64], [5.5, 1.16, 24.93], [2.98, 4.22, 25.31], [0.01, 3.68, 25.59], [2.68, 6.93, 25.77], [2.85, 5.41, 26.53], [4.38, 2.06, 27.52], [1.63, 2.15, 26.85], [0.29, 7.39, 27.11], [1.38, 5.13, 27.37], [4.28, 5.34, 27.48], [2.76, 1.93, 28.1], [2.37, 0.41, 28.77], [5.55, 3.84, 29.12], [2.48, 3.15, 29.25], [1.99, 2.33, 52.82], [0.33, 4.35, 52.38], [1.82, 6.23, 52.46], [4.25, 6.11, 52.22], [0.23, 0.63, 52.29], [2.99, 6.48, 51.85], [2.82, 2.75, 51.85], [4.17, 2.62, 51.71], [2.06, 3.46, 50.83], [3.0, 7.26, 50.63], [0.79, 0.59, 49.89], [2.14, 0.5, 49.73], [2.05, 4.18, 49.62], [4.81, 2.55, 49.16], [0.8, 4.57, 49.2], [3.17, 4.39, 48.9], [4.67, 6.36, 48.87], [2.86, 1.03, 48.69], [0.06, 2.55, 46.84], [1.85, 4.62, 46.74], [0.37, 6.61, 46.62], [3.57, 6.39, 46.49], [2.05, 0.96, 46.41], [4.77, 6.78, 45.96], [4.88, 3.07, 45.84], [3.53, 2.96, 45.69], [0.11, 3.84, 44.94], [4.66, 7.44, 44.71], [1.25, 0.89, 43.96], [5.47, 0.77, 43.81], [0.0, 4.51, 43.69], [2.73, 2.88, 43.24], [1.2, 4.9, 43.16], [4.41, 4.67, 43.03], [2.92, 6.67, 42.92], [4.71, 1.29, 42.81], [1.92, 2.9, 40.91], [0.13, 4.96, 40.81], [1.62, 6.96, 40.69], [3.99, 6.73, 40.56], [5.51, 1.3, 40.48], [2.79, 7.12, 40.03], [2.68, 3.42, 39.91], [4.04, 3.3, 39.76], [1.87, 4.19, 39.0], [2.9, 0.34, 38.79], [0.74, 1.23, 38.03], [2.09, 1.11, 37.88], [1.98, 4.85, 37.76], [4.84, 3.22, 37.31], [0.78, 5.24, 37.23], [3.16, 5.01, 37.1], [4.64, 7.01, 36.98], [2.85, 1.63, 36.88], [0.12, 3.17, 35.02], [1.85, 5.26, 34.89], [0.33, 7.25, 34.74], [3.56, 7.02, 34.55], [2.01, 1.56, 34.58], [4.76, 7.38, 34.02], [4.91, 3.71, 34.06], [3.56, 3.56, 33.97], [0.09, 4.51, 33.15], [4.71, 0.51, 32.72], [1.37, 1.32, 32.14], [0.02, 1.31, 31.88], [0.06, 5.01, 31.81], [2.86, 3.31, 31.58], [1.28, 5.24, 31.27], [4.47, 5.13, 31.12], [2.93, 7.07, 30.98], [4.95, 1.97, 30.9]], "relaxed_positions_A": [[2.36, 3.59, 7.66], [0.09, 2.87, 8.31], [2.17, 6.24, 8.43], [2.67, 4.71, 8.89], [4.3, 1.29, 9.7], [1.4, 1.45, 9.82], [0.25, 6.61, 10.01], [1.56, 4.33, 10.18], [4.35, 4.61, 9.44], [2.87, 1.16, 10.64], [2.74, 7.09, 11.41], [0.03, 2.87, 11.66], [2.99, 2.36, 11.86], [5.51, 5.38, 12.2], [2.81, 4.88, 12.44], [0.04, 0.68, 12.67], [5.58, 6.6, 13.4], [1.4, 3.37, 14.06], [4.18, 3.37, 14.06], [2.79, 1.17, 14.22], [4.18, 6.42, 14.38], [1.4, 6.42, 14.38], [5.58, 3.19, 15.04], [5.58, 1.66, 15.77], [2.79, 4.95, 15.98], [5.58, 4.41, 16.24], [2.79, 0.02, 16.55], [5.58, 6.93, 16.81], [2.79, 2.78, 17.02], [2.79, 1.25, 17.75], [4.18, 5.46, 18.41], [1.39, 5.46, 18.41], [5.58, 3.26, 18.57], [1.39, 1.07, 18.73], [4.18, 1.07, 18.73], [2.79, 5.28, 19.39], [2.79, 3.75, 20.13], [0.0, 7.04, 20.33], [2.79, 6.5, 20.59], [0.0, 2.11, 20.91], [2.79, 1.58, 21.17], [5.58, 4.87, 21.38], [5.58, 3.34, 22.11], [1.4, 0.1, 22.77], [4.18, 0.1, 22.77], [2.79, 5.35, 22.93], [4.18, 3.16, 23.09], [1.4, 3.16, 23.09], [5.58, 7.37, 23.75], [0.02, 5.86, 24.5], [2.82, 1.66, 24.64], [5.5, 1.16, 24.94], [2.99, 4.21, 25.31], [0.01, 3.68, 25.6], [2.69, 6.92, 25.76], [2.85, 5.41, 26.53], [4.39, 2.07, 27.53], [1.64, 2.13, 26.84], [0.28, 7.38, 27.1], [1.38, 5.12, 27.36], [4.28, 5.34, 27.48], [2.76, 1.92, 28.11], [2.38, 0.39, 28.77], [5.55, 3.85, 29.12], [2.46, 3.13, 29.26], [1.98, 2.35, 52.82], [0.33, 4.37, 52.38], [1.81, 6.25, 52.46], [4.24, 6.13, 52.22], [0.22, 0.65, 52.29], [2.99, 6.5, 51.85], [2.81, 2.77, 51.85], [4.17, 2.64, 51.71], [2.05, 3.48, 50.83], [2.99, 7.28, 50.63], [0.78, 0.61, 49.89], [2.14, 0.53, 49.73], [2.04, 4.2, 49.62], [4.8, 2.57, 49.16], [0.8, 4.59, 49.2], [3.17, 4.41, 48.9], [4.67, 6.38, 48.87], [2.85, 1.05, 48.69], [0.06, 2.57, 46.84], [1.85, 4.64, 46.74], [0.36, 6.63, 46.62], [3.57, 6.41, 46.49], [2.04, 0.98, 46.41], [4.77, 6.8, 45.96], [4.88, 3.1, 45.84], [3.52, 2.98, 45.69], [0.11, 3.86, 44.94], [4.66, 7.46, 44.72], [1.24, 0.91, 43.97], [5.47, 0.79, 43.81], [0.0, 4.53, 43.69], [2.72, 2.9, 43.25], [1.2, 4.92, 43.16], [4.4, 4.69, 43.03], [2.92, 6.69, 42.92], [4.71, 1.31, 42.81], [1.92, 2.92, 40.91], [0.13, 4.98, 40.81], [1.61, 6.98, 40.69], [3.99, 6.75, 40.56], [5.51, 1.33, 40.48], [2.79, 7.14, 40.03], [2.68, 3.44, 39.91], [4.03, 3.32, 39.76], [1.87, 4.21, 39.0], [2.9, 0.36, 38.79], [0.73, 1.25, 38.03], [2.09, 1.13, 37.88], [1.98, 4.87, 37.76], [4.83, 3.25, 37.31], [0.78, 5.26, 37.23], [3.15, 5.04, 37.1], [4.64, 7.03, 36.98], [2.85, 1.65, 36.88], [0.12, 3.17, 35.03], [1.85, 5.27, 34.88], [0.33, 7.24, 34.72], [3.55, 7.02, 34.54], [2.01, 1.56, 34.59], [4.75, 7.39, 34.01], [4.91, 3.7, 34.05], [3.56, 3.58, 33.96], [0.11, 4.48, 33.13], [4.7, 0.56, 32.73], [1.37, 1.32, 32.15], [0.02, 1.33, 31.89], [0.06, 5.02, 31.81], [2.85, 3.32, 31.59], [1.27, 5.26, 31.26], [4.47, 5.14, 31.13], [2.91, 7.08, 31.01], [4.96, 2.0, 30.91]], "largest_force_eV_per_A": 0.026}, "run_times": ["structure search with the learned potential PET-MAD and D3 (137 atoms): 365 s on 16 vCPUs (Intel Xeon).", "r²SCAN+rVV10 potentials and edges of a bulk crystal in our DFT code, 2 runs (13 to 36 atoms): 8 to 11 s each on 16 vCPUs (AMD EPYC).", "HSE06 band edges of a bulk crystal in our DFT code (13 atoms): 22 s on 16 vCPUs (AMD EPYC).", "HSE06 band edges of a bulk crystal in our DFT code (36 atoms): 28 s on 60 vCPUs (AMD EPYC).", "r²SCAN+rVV10 relaxation of a slab in our DFT code, 3 runs (65 to 137 atoms): 45 to 219 s each on 16 vCPUs (AMD EPYC, Intel Xeon).", "r²SCAN+rVV10 single point of a slab in our DFT code, 3 runs (65 to 137 atoms): 52 to 171 s each on 16 vCPUs (AMD EPYC, Intel Xeon)."]}